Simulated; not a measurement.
{"material": "IrSi", "structure_type": "MnP type", "space_group": "Pnma (62)", "method": "Plane-wave PAW DFT, on a perfect, fully ordered crystal. r²SCAN, PBEsol and RPBE each relaxed it at 0 K within its space group, and searched its primitive cell for a lower electronic or magnetic state. Each keeps its own lattice. The main method is r²SCAN, whose lattice and moments any further method takes, with no such search. Spin–orbit coupling is left out unless it's named. The values are thermal means at 295 K over the interpolated bands' Fermi surface, of both spins. ρλ is the resistivity times the mean free path if every state has the same path, and at equal specularity and reflection a lower one usually means that walls and grain boundaries cost less. Its mean is that of the mean conductivity. The ballistic conductance is per area of the named plane. Sheets are counted in the double-zone scheme where the space group sticks bands together. These values have no lab check of their own.", "conventional_cell_by_method": {"r²SCAN": {"a_A": 5.5417, "b_A": 3.2534, "c_A": 6.2696}, "PBEsol": {"a_A": 5.5329, "b_A": 3.2251, "c_A": 6.2723}, "RPBE": {"a_A": 5.5934, "b_A": 3.2984, "c_A": 6.3282}}, "primitive_cell_in_r²SCAN": {"vectors_A": [[5.5417, 0.0, 0.0], [0.0, 3.2534, 0.0], [0.0, 0.0, 6.2696]], "fractional_sites": [["Si", 0.1815, 0.25, 0.5632], ["Si", 0.8185, 0.75, 0.4368], ["Si", 0.6815, 0.25, 0.9368], ["Si", 0.3185, 0.75, 0.0632], ["Ir", 0.0014, 0.25, 0.2053], ["Ir", 0.9986, 0.75, 0.7947], ["Ir", 0.5014, 0.25, 0.2947], ["Ir", 0.4986, 0.75, 0.7053]]}, "doubts": ["Some of these results are doubtful; see the notes after them."], "by_method": {"r²SCAN": {"rho_lambda_1e-16_ohm_m2": {"along a": 66.6, "along b": 8.17, "along c": 24.9, "mean": 16.9}, "ballistic_conductance_1e15_S_m2": {"(001)": 0.32, "(100)": 0.192, "(010)": 0.694, "(110)": 0.606, "(101)": 0.246, "(011)": 0.643, "(111)": 0.577, "mean over all planes": 0.444}, "area_of_both_spins_per_A2": 18.1, "mean_speed_1e5_m_s": 5.06, "states_per_eV_and_atom": 0.327}, "PBEsol": {"rho_lambda_1e-16_ohm_m2": {"along a": 66.7, "along b": 8.27, "along c": 24.8, "mean": 17.0}, "ballistic_conductance_1e15_S_m2": {"(001)": 0.319, "(100)": 0.19, "(010)": 0.687, "(110)": 0.6, "(101)": 0.245, "(011)": 0.638, "(111)": 0.573, "mean over all planes": 0.441}, "area_of_both_spins_per_A2": 18.0, "mean_speed_1e5_m_s": 4.66, "states_per_eV_and_atom": 0.346}, "RPBE": {"rho_lambda_1e-16_ohm_m2": {"along a": 55.4, "along b": 8.16, "along c": 23.5, "mean": 16.4}, "ballistic_conductance_1e15_S_m2": {"(001)": 0.341, "(100)": 0.214, "(010)": 0.701, "(110)": 0.615, "(101)": 0.267, "(011)": 0.652, "(111)": 0.587, "mean over all planes": 0.458}, "area_of_both_spins_per_A2": 18.7, "mean_speed_1e5_m_s": 4.64, "states_per_eV_and_atom": 0.391}, "r²SCAN with spin–orbit coupling": {"rho_lambda_1e-16_ohm_m2": {"along a": 66.3, "along b": 8.35, "along c": 26.3, "mean": 17.4}, "ballistic_conductance_1e15_S_m2": {"(001)": 0.304, "(100)": 0.187, "(010)": 0.68, "(110)": 0.592, "(101)": 0.242, "(011)": 0.629, "(111)": 0.563, "mean over all planes": 0.432}, "area_of_both_spins_per_A2": 17.6, "mean_speed_1e5_m_s": 4.71, "states_per_eV_and_atom": 0.338}, "LAK": {"rho_lambda_1e-16_ohm_m2": {"along a": 72.9, "along b": 8.26, "along c": 25.9, "mean": 17.3}, "ballistic_conductance_1e15_S_m2": {"(001)": 0.308, "(100)": 0.183, "(010)": 0.685, "(110)": 0.596, "(101)": 0.236, "(011)": 0.633, "(111)": 0.567, "mean over all planes": 0.433}, "area_of_both_spins_per_A2": 17.7, "mean_speed_1e5_m_s": 5.03, "states_per_eV_and_atom": 0.317}, "TASK": {"rho_lambda_1e-16_ohm_m2": {"along a": 67.0, "along b": 8.06, "along c": 25.5, "mean": 16.8}, "ballistic_conductance_1e15_S_m2": {"(001)": 0.318, "(100)": 0.192, "(010)": 0.701, "(110)": 0.612, "(101)": 0.245, "(011)": 0.649, "(111)": 0.582, "mean over all planes": 0.445}, "area_of_both_spins_per_A2": 18.1, "mean_speed_1e5_m_s": 5.54, "states_per_eV_and_atom": 0.301}, "HSE06": {"rho_lambda_1e-16_ohm_m2": {"along a": 84.8, "along b": 8.35, "along c": 26.6, "mean": 17.7}, "ballistic_conductance_1e15_S_m2": {"(001)": 0.298, "(100)": 0.163, "(010)": 0.674, "(110)": 0.587, "(101)": 0.222, "(011)": 0.623, "(111)": 0.557, "mean over all planes": 0.423}, "area_of_both_spins_per_A2": 17.2, "mean_speed_1e5_m_s": 6.29, "states_per_eV_and_atom": 0.247}}, "mean_rho_lambda": {"range_across_methods_as_percent_of_their_mean": 7.9, "over_copper's_in_the_same_functional": {"r²SCAN": 2.57, "PBEsol": 2.61, "RPBE": 2.37, "r²SCAN with spin–orbit coupling": 2.64, "LAK": 2.62, "TASK": 2.56, "HSE06": 2.69}}, "sheets_in_r²SCAN_at_0_K_with_at_least_1_percent_of_the_area": [{"copies": 2, "form": "open", "percent_of_the_area": 52.0, "mean_speed_1e5_m_s": 5.45}, {"copies": 2, "form": "closed, around holes", "percent_of_the_area": 47.0, "mean_speed_1e5_m_s": 4.74}], "percent_of_the_projected_states_within_0.1_eV_of_the_Fermi_level_in_r²SCAN": {"Si s": 4, "Si p": 19, "Si d": 1, "Ir s": 3, "Ir p": 2, "Ir d": 71}, "notes_on_the_results": {"doubts": ["In PBEsol, RPBE and r²SCAN with spin–orbit coupling the program warned that its phonons hadn't converged with their meshes.", "Its lattice has imaginary harmonic phonons at 295 K in r²SCAN, PBEsol, RPBE and r²SCAN with spin–orbit coupling, of up to 4.4i meV. Whether the real crystal keeps this structure wasn't calculated."]}, "run_times": ["r²SCAN relaxation of the crystal, with a search for lower electronic states, in the DFT code (8 atoms): 65 s on one H200.", "PBEsol relaxation of the crystal, with a search for lower electronic states, in the DFT code (8 atoms): 117 s on 32 vCPUs (AMD EPYC).", "RPBE relaxation of the crystal, with a search for lower electronic states, in the DFT code (8 atoms): 79 s on 32 vCPUs (AMD EPYC).", "r²SCAN Fermi surface, in the DFT code (8 atoms): 36 s on 16 vCPUs (AMD EPYC).", "PBEsol Fermi surface, in the DFT code (8 atoms): 18 s on 16 vCPUs (AMD EPYC).", "RPBE Fermi surface, in the DFT code (8 atoms): 16 s on 16 vCPUs (AMD EPYC).", "r²SCAN with spin–orbit coupling Fermi surface, in the DFT code (8 atoms): 55 s on 16 vCPUs (AMD EPYC).", "LAK Fermi surface, in the DFT code (8 atoms): 24 s on 16 vCPUs (AMD EPYC).", "TASK Fermi surface, in the DFT code (8 atoms): 21 s on 16 vCPUs (AMD EPYC).", "HSE06 Fermi surface, in the DFT code (8 atoms): 51 s on 16 vCPUs (AMD EPYC)."]}